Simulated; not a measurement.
{"title": "Electromigration barriers: the divacancy in Cu", "crystal": {"formula": "Cu", "structure": "fcc", "space group": "Fm-3m (225)", "r²SCAN conventional cell's edges in Å, and its angles": [3.576, 3.576, 3.576, 90.0, 90.0, 90.0]}, "method": "Plane-wave PAW DFT in our DFT code, in a periodic cell of 108 sites, at the perfect crystal's lattice at 0 K, with no spin–orbit coupling or zero-point energy. The learned potential PET-MAD proposed the starting structures, and gives none of the values. Structures and vibrations are r²SCAN's, without spin, with 0.25 eV of Gaussian smearing and k-points about 0.21 Å⁻¹ apart. Energies are single points on an interpolated mesh that is three times as fine, extrapolated from 0.15 eV of smearing to none, each with a search for lower electronic and magnetic states at 0.41 Å⁻¹. PBEsol and RPBE take those structures, scaled to their own volumes of the crystal. The smooth cutoff's middle is 450 eV in r²SCAN and 360 eV in the others. Each energy is corrected to zero pressure, by r²SCAN's stress and bulk modulus. The vibrations of form 2 and form 3 were run separately.", "lab_check": "This method missed its lab check. The main method differed from the measured values of 12 energies of vacancies' formation and migration by 12% on average; 5 elements' activation energies of self-diffusion by 3% on average; 5 elements' diffusion coefficients at high temperatures by a factor of 6.9 on average (all too low); 7 tracers' activation energies in compounds by 27% on average (5 too high); and 4 tracers' diffusion coefficients in compounds by a factor of 110 on average (all too low). Those are in Al, Co, Cu, Mo, MoSi2, Ni2Si, Ni3Al, NiAl, TiAl and W, and we found no firm value for Ru, Rh or Ir. Only the compounds' tracers were outside our limits. Compounds were taken as exactly stoichiometric, though a slight excess of one element can move their energies by more than these misses.", "our_tests": "In r²SCAN, in five or six crystals of high symmetry, cells of over twice the size moved 24 single defects' formation energies by 2% on average (0.13 eV at most), and 10 vacancies' barriers by 2% (0.08 eV). One of those cells' 9 searches for an interstitial missed its lowest form, by 0.2 eV. Denser k-points moved such energies by under 1% on average, and prefactors by up to threefold. A second search, on another potential, repeated 20 of 20 defects' barriers, and VASP's single points differed on 13 by under 1% on average (0.04 eV at most). A search can still miss a lower form or route. ", "about": "As this defect travels it carries 2 Cu atoms the other way. A migration barrier is the highest saddle of the lowest route found on which the defect advances without end, over the lowest form that has the same atoms, which needn't lie on that route. How much it carries depends on its number too, so the activation energy adds its formation energy, with atoms taken from or given to the bulk. Rates are from classical harmonic transition-state theory, with the forms in equilibrium with each other, and are poor for barriers under about 0.15 eV. All methods use r²SCAN's vibrations of all the free atoms, in which any mode under 1.0 THz counts as that, but for a saddle's unstable one. Diffusion is that of a walk on the listed hops. A hop with no prefactor of its own takes that of r²SCAN's limiting one, and a form with no vibrations of its own takes the entropy of r²SCAN's lowest. The walk's count of parallel paths can be threefold off. The temperatures stand for a working chip, an accelerated test and the hottest step in making its wiring, at zero pressure. The current's force isn't calculated here. Lengths are in Å, volumes in Å³, charges in e and moments in μB. Bader charges are rough, and are left out where the program found their basins unstable.", "search": {"about": "The potential tried hops of near atoms into an empty site, and of two in a chain where one alone fell back. The defect had to stay within about 5 Å across, with at most three further misplaced atoms or empty sites. It sought no saddle over 7 eV. r²SCAN screened the likely hops by single points, and refined the lowest routes by climbing-image elastic bands.", "on the potential": {"forms": 4, "elastic bands": 18}, "in r²SCAN": {"single points": 11, "relaxations": 4, "elastic bands": 1}}, "formation energy of its lowest form, eV": {"r²SCAN": 2.27, "PBEsol": 2.46, "RPBE": 1.93, "spread": "0.52 eV, or 24% of their mean size"}, "binding energy of form 1 against its parts far apart (2 × Cu vacancy), in eV, positive if bound": {"r²SCAN": 0.04, "PBEsol": 0.05, "RPBE": 0.05}, "supercell": [[-10.727, 0.0, 0.0], [0.0, 0.0, -10.727], [0.0, -10.727, 0.0]], "perfect crystal, in r²SCAN": {"Cu": {"mean Bader volume": 11.4}}, "forms, with energies over each method's lowest": [{"form": 1, "energy, eV": {"r²SCAN": 0.0, "PBEsol": 0.0, "RPBE": 0.0}, "in r²SCAN": {"parts": [{"part": "Cu vacancy", "neighbours": {"Cu": "11 at 2.48 to 2.50"}, "neighbours in the perfect cell": {"Cu": "12 at 2.53"}}, {"part": "Cu vacancy", "neighbours": {"Cu": "11 at 2.48 to 2.50"}, "neighbours in the perfect cell": {"Cu": "12 at 2.53"}}], "the parts' distances from each other": [2.53], "structure": {"elements, in order": "Cu106", "positions": [[-3.5559, -8.9252, -8.9394], [-0.014, -5.3838, -8.939], [-1.7708, -8.921, -7.1986], [-0.0175, -7.1691, -7.1984], [-0.0069, -8.932, -5.39], [-7.1629, -8.9369, -8.939], [-5.3524, -7.1538, -8.9395], [-3.5554, -5.3837, -8.9391], [-1.7858, -3.5875, -8.939], [-0.0024, -1.7766, -8.9388], [-5.3578, -8.9339, -7.1597], [-3.548, -7.1575, -7.1803], [-1.7816, -5.3921, -7.1804], [-0.0053, -3.5816, -7.1599], [-3.5663, -8.9322, -5.3766], [-1.7812, -7.1583, -5.3897], [-0.0071, -5.3731, -5.3766], [-1.7826, -8.9342, -3.5758], [-0.0054, -7.1565, -3.5758], [-0.007, -8.9322, -1.7615], [-8.959, -7.1658, -8.9392], [-7.15, -5.3658, -8.9391], [-5.3617, -3.5772, -8.9392], [-3.5729, -1.7889, -8.9391], [-1.7742, 0.0203, -8.9389], [-8.9667, -8.933, -7.1805], [-7.1566, -7.1564, -7.1595], [-5.3557, -5.3719, -7.1577], [-3.5668, -3.5832, -7.1577], [-1.7823, -1.7824, -7.1598], [-0.0064, 0.0284, -7.1809], [-7.1539, -8.9367, -5.3678], [-5.3603, -7.1533, -5.3678], [-3.5652, -5.3736, -5.3752], [-1.7852, -3.5786, -5.3682], [-0.0026, -1.7851, -5.3685], [-5.3581, -8.9358, -3.5758], [-3.5649, -7.155, -3.5755], [-1.7845, -5.374, -3.5755], [-0.0035, -3.581, -3.5757], [-3.566, -8.9323, -1.775], [-1.7812, -7.1583, -1.7618], [-0.0074, -5.3731, -1.7751], [-1.7703, -8.9218, 0.0472], [-0.0177, -7.1691, 0.047], [-8.9414, -3.5743, -8.9392], [-7.1528, -1.7865, -8.9392], [-5.365, 0.0026, -8.9394], [-8.9522, -5.3767, -7.1643], [-7.1545, -3.5783, -7.1533], [-5.3604, -1.7846, -7.154], [-3.5626, 0.0131, -7.1641], [-8.9482, -7.1583, -5.377], [-7.1556, -5.3696, -5.3692], [-5.3596, -3.5795, -5.3669], [-3.5691, -1.7834, -5.3694], [-1.7808, 0.0095, -5.3767], [-8.95, -8.9353, -3.5758], [-7.1564, -7.1543, -3.5756], [-5.3587, -5.3687, -3.5756], [-3.5701, -3.5802, -3.5755], [-1.7844, -1.7827, -3.5758], [-0.0036, 0.0107, -3.5758], [-7.1539, -8.937, -1.7836], [-5.3604, -7.1536, -1.7834], [-3.5651, -5.374, -1.7757], [-1.7854, -3.5784, -1.7831], [-0.0019, -1.7847, -1.7833], [-5.358, -8.9332, 0.0079], [-3.5471, -7.1583, 0.0292], [-1.7813, -5.3918, 0.0291], [-0.0054, -3.5817, 0.0084], [-8.959, 0.0198, -8.9393], [-8.9481, -1.7799, -7.1575], [-7.1589, 0.0085, -7.1575], [-8.9457, -3.5804, -5.3693], [-7.1553, -1.7839, -5.3668], [-5.3589, 0.0062, -5.3692], [-8.9478, -5.3722, -3.5755], [-7.1535, -3.5777, -3.5757], [-5.3609, -1.7857, -3.5757], [-3.5668, 0.0084, -3.5759], [-8.9485, -7.1586, -1.7748], [-7.1556, -5.3697, -1.7821], [-5.3592, -3.5794, -1.7842], [-3.569, -1.7831, -1.7819], [-1.7805, 0.0088, -1.7744], [-8.9665, -8.9332, 0.0286], [-7.157, -7.1567, 0.0082], [-5.3559, -5.3721, 0.0064], [-3.5665, -3.5829, 0.0066], [-1.7817, -1.782, 0.0089], [-0.006, 0.0281, 0.0289], [-8.9498, 0.011, -5.3755], [-8.9449, -1.7831, -3.5765], [-7.156, 0.0051, -3.5759], [-8.9456, -3.5802, -1.7822], [-7.1556, -1.7838, -1.7851], [-5.359, 0.0063, -1.782], [-8.9524, -5.3767, 0.0124], [-7.1545, -3.5789, 0.0024], [-5.3603, -1.7849, 0.0024], [-3.5627, 0.0132, 0.0126], [-8.9495, 0.0104, -1.7761], [-8.9479, -1.7804, 0.0064], [-7.1584, 0.0085, 0.0063]]}}}, {"form": 2, "energy, eV": {"r²SCAN": 0.0, "PBEsol": 0.02, "RPBE": 0.02}, "in r²SCAN": {"parts": ["Cu vacancy", "Cu vacancy"], "the parts' distances from each other": [5.06], "its vibrations' entropy over form 1's, with thermal expansion, in k": 0.0, "its share of these defects at 300 °C": 0.3}}, {"form": 3, "energy, eV": {"r²SCAN": 0.03, "PBEsol": 0.04, "RPBE": 0.04}, "in r²SCAN": {"parts": ["Cu vacancy", "Cu vacancy"], "the parts' distances from each other": [4.38], "its vibrations' entropy over form 1's, with thermal expansion, in k": 0.0, "its share of these defects at 300 °C": 0.35}}, {"form": 4, "energy, eV": {"r²SCAN": 0.09, "PBEsol": 0.1, "RPBE": 0.1}, "in r²SCAN": {"parts": ["Cu vacancy", "Cu vacancy"], "the parts' distances from each other": [3.58]}}], "hops, with energies likewise": [{"hop": 1, "from form": 1, "to form": 1, "moves": ["Cu goes 2.44 Å along about ⟨10-1⟩, from Cu's site to Cu's site"], "saddle, eV": {"r²SCAN": 0.52, "PBEsol": 0.5, "RPBE": 0.45}, "r²SCAN Vineyard prefactor from form 1, THz": 41.0}], "directions": {"in any direction": {"the hops in one period of r²SCAN's route, each in some orientation and sense": [1, 1], "limiting hop": {"r²SCAN": 1, "PBEsol": 1, "RPBE": 1}, "migration barrier, eV": {"r²SCAN": 0.52, "PBEsol": 0.5, "RPBE": 0.45, "spread": "0.07 eV, or 14% of their mean size"}, "activation energy, with its formation, eV": {"r²SCAN": 2.79, "PBEsol": 2.96, "RPBE": 2.38, "spread": "0.58 eV, or 21% of their mean size"}, "r²SCAN migration volume": -0.8, "r²SCAN barrier in the fixed cell, with the structures' own k-points and smearing, eV": {"our DFT code": 0.54, "VASP's single points on our DFT code's structures": 0.53}, "rates": {"r²SCAN unstable mode, i THz": 1.6, "r²SCAN Vineyard prefactor from form 1, in the fixed cell, THz": 41.0, "modes too soft to be harmonic, which count as 1.0 THz, with a slightly unstable one negative": [0.9], "prefactor with thermal expansion, as used, THz": 26.0, "log10 of the passages over one such saddle each way, per second, over the number of defects in the lowest form": {"100 °C": {"r²SCAN": 6.5, "PBEsol": 6.7, "RPBE": 7.3, "spread": 0.8}, "300 °C": {"r²SCAN": 8.9, "PBEsol": 9.0, "RPBE": 9.5, "spread": 0.6}, "400 °C": {"r²SCAN": 9.6, "PBEsol": 9.7, "RPBE": 10.0, "spread": 0.4}}}, "log10 of the defect's own diffusion coefficient at 300 °C, in cm²/s": {"r²SCAN": -7.3, "PBEsol": -7.1, "RPBE": -6.6}, "limiting saddle, in r²SCAN": {"moving atoms": [{"element": "Cu", "off the straight line": 0.55, "neighbours": {"Cu": "1 at 2.32, 1 at 2.42, 2 at 2.50, 1 at 2.66, 2 at 2.88"}, "Bader charge": 0.12, "Bader volume": 14.8}], "structure": {"elements, in order": "Cu106", "positions": [[-3.5516, -8.956, -8.9442], [-0.0176, -5.3956, -8.9254], [-1.1725, -8.5186, -8.3236], [0.0897, -7.039, -7.0616], [-0.0304, -8.9263, -5.4179], [-7.162, -8.9378, -8.9307], [-5.3404, -7.1679, -8.9315], [-3.5463, -5.3919, -8.9314], [-1.783, -3.5909, -8.9344], [-0.0044, -1.7861, -8.936], [-5.341, -8.9391, -7.1604], [-3.4793, -7.2112, -7.2068], [-1.774, -5.3956, -7.169], [-0.0007, -3.5874, -7.1521], [-3.5421, -8.9373, -5.3888], [-1.7712, -7.1724, -5.4017], [0.0083, -5.3333, -5.3276], [-1.7793, -8.9378, -3.5864], [-0.0034, -7.1626, -3.5826], [-0.0091, -8.9391, -1.7653], [-8.9773, -7.1724, -8.9225], [-7.1473, -5.3779, -8.9353], [-5.3611, -3.5881, -8.9354], [-3.5813, -1.8041, -8.9379], [-1.8109, -0.041, -8.9622], [-8.9936, -8.9263, -7.1817], [-7.1582, -7.1626, -7.1547], [-5.3419, -5.39, -7.1583], [-3.5645, -3.5914, -7.1541], [-1.7847, -1.7861, -7.1558], [-0.0587, 0.0674, -7.21], [-7.1528, -8.941, -5.3742], [-5.3409, -7.1676, -5.382], [-3.5549, -5.3941, -5.386], [-1.7853, -3.5793, -5.3643], [-0.0069, -1.7749, -5.3791], [-5.357, -8.9407, -3.5801], [-3.5584, -7.1646, -3.5839], [-1.7839, -5.3779, -3.5716], [0.0013, -3.5686, -3.5602], [-3.5686, -8.9416, -1.7838], [-1.7802, -7.168, -1.7648], [-0.007, -5.39, -1.7662], [-1.7929, -8.956, 0.0241], [-0.0555, -7.2112, 0.0963], [-8.9399, -3.5793, -8.9367], [-7.1528, -1.7872, -8.9348], [-5.3605, -0.0012, -8.9349], [-8.9033, -5.3333, -7.143], [-7.1359, -3.5686, -7.15], [-5.3534, -1.7813, -7.1526], [-3.5379, 0.0256, -7.1604], [-8.9112, -7.1508, -5.3356], [-7.1325, -5.3684, -5.3589], [-5.3495, -3.5825, -5.3674], [-3.5633, -1.7813, -5.373], [-1.7806, 0.0198, -5.3864], [-8.9499, -8.941, -3.5772], [-7.1402, -7.1609, -3.5646], [-5.3486, -5.3788, -3.5757], [-3.5691, -3.5885, -3.5802], [-1.7835, -1.7873, -3.5772], [-0.0058, 0.0128, -3.5865], [-7.1557, -8.9407, -1.7814], [-5.3522, -7.1631, -1.7766], [-3.5619, -5.3847, -1.7753], [-1.7841, -3.5881, -1.7854], [-0.0013, -1.7813, -1.7777], [-5.3595, -8.9416, 0.0071], [-3.5391, -7.1666, 0.0365], [-1.7801, -5.3919, 0.0293], [-0.0028, -3.5914, 0.0111], [-8.962, 0.0199, -8.932], [-8.9548, -1.7749, -7.1582], [-7.1621, 0.0128, -7.1571], [-8.9323, -3.5631, -5.3566], [-7.1515, -1.7754, -5.3689], [-5.3495, 0.0106, -5.3764], [-8.9345, -5.3684, -3.5569], [-7.146, -3.5771, -3.5704], [-5.3595, -1.7864, -3.5813], [-3.5651, 0.0054, -3.5841], [-8.9577, -7.1676, -1.7653], [-7.1513, -5.3788, -1.773], [-5.3595, -3.5888, -1.7839], [-3.5733, -1.7957, -1.7917], [-1.7836, -0.0012, -1.7848], [-8.9644, -8.9373, 0.0335], [-7.1595, -7.1646, 0.0172], [-5.3509, -5.3848, 0.0137], [-3.5695, -3.5944, 0.0061], [-1.7866, -1.804, -0.0056], [-0.0091, 0.0256, 0.0378], [-8.967, 0.0184, -5.3913], [-8.9446, -1.7754, -3.5759], [-7.1585, 0.0059, -3.5829], [-8.943, -3.5825, -1.7738], [-7.1569, -1.7864, -1.7838], [-5.3656, 0.0009, -1.79], [-8.9616, -5.3941, 0.0207], [-7.1558, -3.5885, 0.0065], [-5.3673, -1.7957, 0.0023], [-3.5829, -0.0133, -0.0073], [-8.9521, 0.0106, -1.7739], [-8.9487, -1.7813, 0.0124], [-7.1597, 0.0055, 0.0106]]}}}}, "for reference, copper's vacancy, calculated alike": {"migration barrier, eV": {"r²SCAN": 0.81, "PBEsol": 0.82, "RPBE": 0.69}, "activation energy, with its formation, eV": {"r²SCAN": 1.96, "PBEsol": 2.07, "RPBE": 1.68}}, "run_times": ["r²SCAN relaxation of the crystal, and its stresses in each functional, in our DFT code (1 atoms): 13 s on 16 vCPUs (AMD EPYC).", "r²SCAN relaxation in our DFT code, 5 runs (106 to 108 atoms): 9 to 12 s each on one H200.", "r²SCAN single point, with a search for lower electronic states, in our DFT code, 6 runs (106 to 108 atoms): 18 to 24 s each on one H200.", "PBEsol single point, with a search for lower electronic states, in our DFT code, 6 runs (106 to 108 atoms): 13 to 26 s each on one H200.", "RPBE single point, with a search for lower electronic states, in our DFT code, 6 runs (106 to 108 atoms): 15 to 22 s each on one H200.", "r²SCAN vibrations in our DFT code, 4 runs (106 to 108 atoms): 12 to 748 s each on one H200.", "search for forms and paths on a learned potential (106 atoms): 170 s on 16 vCPUs (Intel Xeon).", "r²SCAN single points on proposed structures in our DFT code, 2 runs (106 atoms): 18 to 19 s each on one H200.", "r²SCAN climbing-image elastic band in our DFT code (106 atoms): 36 s on one H200."]}